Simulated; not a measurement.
{"formula": "Gd2RuO6", "space_group": "C2/c", "property": "magnetic ground state among collinear orders", "method": {"name": "r²SCAN", "program": "dft", "known_error": "On compounds whose moments are Gd's in our tests, it told rightly whether a magnet has a net moment or is an antiferromagnet in 74 of 88, and gave a net moment to 14 of the 68 antiferromagnets. Its competing phases and elements may have used one too. Put on one zero, their energies agreed within 0.13 meV per atom in nine of ten, but about one magnetic run in fifty ended in another state."}, "notes": ["The moments are spins alone, and a site's is that within a sphere whose radius is about 0.4 of its atom's shortest bond. That holds only a third to three quarters of a 4d or 5d ion's spin.", "A label such as Gd1 counts that element's sites, in the structure's order."], "caution": "Some of these results are doubtful; see the notes after them.", "structure": {"cell": {"a": 16.333, "b": 11.218, "c": 5.443, "beta": 108.43}, "sites": [["Gd", "4e", 0, 0.1074, 0.25], ["Gd", "4e", 0, 0.6333, 0.25], ["Gd", "8f", 0.176, 0.1099, 0.8749], ["Ru", "8f", 0.1506, 0.3523, 0.45], ["O", "8f", 0.0738, 0.2362, 0.5872], ["O", "8f", 0.0782, 0.4646, 0.4865], ["O", "8f", 0.0929, 0.0184, 0.0716], ["O", "8f", 0.1066, 0.2797, 0.1425], ["O", "8f", 0.2298, 0.2964, 0.7378], ["O", "8f", 0.2313, 0.4476, 0.3702]], "relaxed_in": "r²SCAN", "starting_structure": "a guess, made by putting other elements into another crystal's structure, and relaxing or resizing it with learned potentials"}, "values": {"magnetic_order": "antiferromagnetic", "kind_of_order_is_decided_in_this_method": false, "net_moment_μB_per_formula_unit": 0.0, "site_moments_μB": {"Gd1": [6.85, -6.85], "Gd2": [6.85, -6.85], "Gd3": [6.83, -6.83], "Ru": [0.84, -0.84], "O2": [0.09, -0.09], "O4": [0.12, -0.12], "O5": [0.05, -0.05], "O6": [0.26, -0.26]}, "list_of_orders": [{"order": "the ground state's order (spins opposed in half of the Ru–Ru pairs at 3.87 Å, half at 4.29 Å and all at 4.71 Å)", "energy_meV_per_magnetic_atom": -6.9}, {"order": "spins opposed in none of the Ru–Ru pairs at 3.87 Å, all at 4.29 Å and none at 4.71 Å", "energy_meV_per_magnetic_atom": -6.0}, {"order": "spins opposed in all of the Ru–Ru pairs at 3.87 Å, none at 4.29 Å and all at 4.71 Å", "energy_meV_per_magnetic_atom": -5.4}, {"order": "spins opposed in none of the Ru–Ru pairs at 3.87 Å, all at 4.29 Å and all at 4.71 Å", "energy_meV_per_magnetic_atom": -5.2}, {"order": "Gd opposed to Ru", "energy_meV_per_magnetic_atom": -0.3}, {"order": "parallel spins", "energy_meV_per_magnetic_atom": 0}]}, "ground_state": {"method": "r²SCAN", "program": "dft", "energy_above_hull_meV_per_atom": 12}, "notes_on_the_results": {"notes": ["By their coarse meshes of k-points, the list's energies can be several meV off.", "The magnetic order is undecided, since the lowest states are too close to rank with confidence. One of them has a net moment of 3.5 μB per formula unit, and the values are for another. Ru spins are opposed in half of the Ru–Ru pairs at 3.87 Å and in half at 4.29 Å. Gd spins are opposed in half of the Gd1–Gd1 pairs at 3.63 Å and in all of the Gd1–Gd3 pairs at 3.66 Å.", "This is the lowest state found from 69 collinear starts. The list's distances and energies, per Gd or Ru atom, are from rougher runs with fewer k-points, on the structure relaxed from parallel spins. With the full k-points, and relaxed only where that promised a gain, this state lies 6.9 meV per Gd or Ru atom below parallel spins. Relaxing this order promised next to no gain, so its structure is the one to which the parallel start relaxed. The list leaves out further states, from −4.9 up.", "Without a U, the gap in r²SCAN of a compound with moments on an open d shell can be several times too narrow.", "The ground state leaves out spin–orbit coupling, which is strong on Ru, and can change or remove the moments, and with them the order and any gap."]}}